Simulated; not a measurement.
{"formula": "Mg2Ni3Ga", "space_group": "P6_3/mmc", "property": "Bader charges", "method": {"name": "r²SCAN, with Bader's analysis of the density", "program": "our DFT code", "known_error": "In our tests on over 100 crystals, our DFT code's and VASP's mean charges of an element differed by 0.01 e in the median, and by about 0.3 e at most, in perchlorates, where our DFT code's match a calculation with all the electrons."}, "notes": ["A Bader charge is not an oxidation state: in a salt it's usually smaller, and in an alloy it also counts how the atoms share the space.", "Our own script averages the atoms' charges, and gives any maximum of the density on a bond between two like atoms of a non-metal or metalloid to those atoms.", "Electrons between the atoms, as in an electride, count as an atom's unless the density has a maximum there."], "structure": {"cell": {"a": 4.973, "c": 7.553}, "sites": [["Mg", "4f", "1/3", "2/3", 0.0655], ["Ni", "6h", 0.8274, 0.6548, 0.25], ["Ga", "2a", 0, 0, 0]], "relaxed_in": "r²SCAN", "starting_structure": "a guess, made by putting other elements into another crystal's structure, and relaxing or resizing it with learned potentials"}, "values": {"mean_charges_e": {"Mg": 1.58, "Ni": -0.96, "Ga": -0.26}, "mean_basin_volumes_Å3": {"Mg": 5.8, "Ni": 17.7, "Ga": 16.3}}, "ground_state": {"method": "r²SCAN", "program": "our DFT code", "energy_above_hull_meV_per_atom": 0, "magnetic_order": "none"}, "run_times": {"this_property": ["Our DFT code, r²SCAN single point with Bader charges (12 atoms, 700 k-points): 45 s on 4 vCPUs (Intel Xeon)."]}}